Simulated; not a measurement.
{"series": "PdAl (B20) with any excess held in solution", "what_changes": "the composition", "about": "These values are gathered from the members' own records, and the series may have further members that aren't given here. A pair of members is compared in the methods that have both. The methods disagree on it if two put it in opposite orders, each by more than any stated margin, and it's otherwise too close to tell if one is within that margin. Signs are counted likewise. A percentage is null where the mean size is within the margin. Agreement between methods doesn't show that they're right.", "quantities": [{"quantity": "the activation energy for carrying Al through the bulk, in the direction where it's least, in eV", "methods_and_checks": ["Plane-wave DFT, on the structures of each member's meta-GGA, which began from a learned potential's search. PBEsol and RPBE are single points. An activation energy is the slope of the net transport's Arrhenius plot at 300 °C, with dilute defects in equilibrium, and includes their formation. In a compound a tracer's can be lower. This method missed its lab check. The main method differed from the measured values of 12 energies of vacancies' formation and migration by 12% on average; 5 elements' activation energies of self-diffusion by 3% on average; 5 elements' diffusion coefficients at high temperatures by a factor of 6.9 on average (all too low); 7 tracers' activation energies in compounds by 27% on average (5 too high); and 4 tracers' diffusion coefficients in compounds by a factor of 110 on average (all too low). Those are in Al, Co, Cu, Mo, MoSi2, Ni2Si, Ni3Al, NiAl, TiAl and W, and we found no firm value for Ru, Rh or Ir. Only the compounds' tracers were outside our limits. Compounds were taken as exactly stoichiometric, though a slight excess of one element can move their energies by more than these misses."], "members": [{"member": "0.2 at.% more Pd", "r²SCAN": 2.0, "PBEsol": 2.17, "RPBE": 1.78}, {"member": "stoichiometric", "r²SCAN": 2.81, "PBEsol": 2.98, "RPBE": 2.5}, {"member": "0.2 at.% more Al", "r²SCAN": 3.09, "PBEsol": 3.15, "RPBE": 2.79}], "agreement": {"margin": 0.05, "all methods": {"on_each_member's_sign": {"agree": 3, "disagree": 0}, "on_each_pair's_order": {"agree": 3, "disagree": 0}}, "PBEsol against r²SCAN": {"on_each_member's_sign": {"agree": 3, "disagree": 0}, "on_each_pair's_order": {"agree": 3, "disagree": 0}, "mean_difference": 0.133, "mean_absolute_difference_as_percent_of_the_mean_size": 5.1, "mean_absolute_difference_in_changes_between_members_as_percent_of_their_mean_size": 10.1}, "RPBE against r²SCAN": {"on_each_member's_sign": {"agree": 3, "disagree": 0}, "on_each_pair's_order": {"agree": 3, "disagree": 0}, "mean_difference": -0.277, "mean_absolute_difference_as_percent_of_the_mean_size": 10.5, "mean_absolute_difference_in_changes_between_members_as_percent_of_their_mean_size": 8.3}}}, {"quantity": "the activation energy for carrying Pd through the bulk, in the direction where it's least, in eV", "methods_and_checks": ["Plane-wave DFT, on the structures of each member's meta-GGA, which began from a learned potential's search. PBEsol and RPBE are single points. An activation energy is the slope of the net transport's Arrhenius plot at 300 °C, with dilute defects in equilibrium, and includes their formation. In a compound a tracer's can be lower. This method missed its lab check. The main method differed from the measured values of 12 energies of vacancies' formation and migration by 12% on average; 5 elements' activation energies of self-diffusion by 3% on average; 5 elements' diffusion coefficients at high temperatures by a factor of 6.9 on average (all too low); 7 tracers' activation energies in compounds by 27% on average (5 too high); and 4 tracers' diffusion coefficients in compounds by a factor of 110 on average (all too low). Those are in Al, Co, Cu, Mo, MoSi2, Ni2Si, Ni3Al, NiAl, TiAl and W, and we found no firm value for Ru, Rh or Ir. Only the compounds' tracers were outside our limits. Compounds were taken as exactly stoichiometric, though a slight excess of one element can move their energies by more than these misses."], "members": [{"member": "0.2 at.% more Pd", "r²SCAN": 1.89, "PBEsol": 2.08, "RPBE": 1.69}, {"member": "stoichiometric", "r²SCAN": 3.64, "PBEsol": 3.68, "RPBE": 3.23}, {"member": "0.2 at.% more Al", "r²SCAN": 2.85, "PBEsol": 2.89, "RPBE": 2.51}], "agreement": {"margin": 0.05, "all methods": {"on_each_member's_sign": {"agree": 3, "disagree": 0}, "on_each_pair's_order": {"agree": 3, "disagree": 0}}, "PBEsol against r²SCAN": {"on_each_member's_sign": {"agree": 3, "disagree": 0}, "on_each_pair's_order": {"agree": 3, "disagree": 0}, "mean_difference": 0.09, "mean_absolute_difference_as_percent_of_the_mean_size": 3.2, "mean_absolute_difference_in_changes_between_members_as_percent_of_their_mean_size": 8.6}, "RPBE against r²SCAN": {"on_each_member's_sign": {"agree": 3, "disagree": 0}, "on_each_pair's_order": {"agree": 3, "disagree": 0}, "mean_difference": -0.317, "mean_absolute_difference_as_percent_of_the_mean_size": 11.3, "mean_absolute_difference_in_changes_between_members_as_percent_of_their_mean_size": 12.0}}}, {"quantity": "the activation energy for carrying whole formula units through the bulk, in the direction where it's least, in eV", "methods_and_checks": ["Plane-wave DFT, on the structures of each member's meta-GGA, which began from a learned potential's search. PBEsol and RPBE are single points. An activation energy is the slope of the net transport's Arrhenius plot at 300 °C, with dilute defects in equilibrium, and includes their formation. In a compound a tracer's can be lower. This method missed its lab check. The main method differed from the measured values of 12 energies of vacancies' formation and migration by 12% on average; 5 elements' activation energies of self-diffusion by 3% on average; 5 elements' diffusion coefficients at high temperatures by a factor of 6.9 on average (all too low); 7 tracers' activation energies in compounds by 27% on average (5 too high); and 4 tracers' diffusion coefficients in compounds by a factor of 110 on average (all too low). Those are in Al, Co, Cu, Mo, MoSi2, Ni2Si, Ni3Al, NiAl, TiAl and W, and we found no firm value for Ru, Rh or Ir. Only the compounds' tracers were outside our limits. Compounds were taken as exactly stoichiometric, though a slight excess of one element can move their energies by more than these misses."], "members": [{"member": "0.2 at.% more Pd", "r²SCAN": 1.94, "PBEsol": 2.1, "RPBE": 1.71}, {"member": "stoichiometric", "r²SCAN": 3.64, "PBEsol": 3.68, "RPBE": 3.23}, {"member": "0.2 at.% more Al", "r²SCAN": 3.08, "PBEsol": 3.14, "RPBE": 2.78}], "agreement": {"margin": 0.05, "all methods": {"on_each_member's_sign": {"agree": 3, "disagree": 0}, "on_each_pair's_order": {"agree": 3, "disagree": 0}}, "PBEsol against r²SCAN": {"on_each_member's_sign": {"agree": 3, "disagree": 0}, "on_each_pair's_order": {"agree": 3, "disagree": 0}, "mean_difference": 0.0867, "mean_absolute_difference_as_percent_of_the_mean_size": 3.0, "mean_absolute_difference_in_changes_between_members_as_percent_of_their_mean_size": 7.1}, "RPBE against r²SCAN": {"on_each_member's_sign": {"agree": 3, "disagree": 0}, "on_each_pair's_order": {"agree": 3, "disagree": 0}, "mean_difference": -0.313, "mean_absolute_difference_as_percent_of_the_mean_size": 10.9, "mean_absolute_difference_in_changes_between_members_as_percent_of_their_mean_size": 10.6}}}]}